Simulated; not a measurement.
{"formula": "BaPtIn2Ge", "space_group": "I4mm", "property": "orbital make-up of the electronic states", "method": {"name": "r²SCAN, with Löwdin's projections of the states", "program": "our DFT code", "known_error": "In our tests on 61 crystals, our DFT code and VASP agreed within 0.05 eV on a centre and 1 point on a share nine times in ten, but another choice of orbitals often changes a share by 10 to 60% of itself, and typically moves a centre by 0.1 eV, or by 0.3 for an early metal's d and 0.7 for a metal's p."}, "notes": ["Our DFT code projects the states on free atoms' orbitals, made orthogonal by Löwdin's method, and our own script averages over energy, so counts and shares are approximate.", "A shell's centre is the mean energy of the middle 80% of its filled states, over all its element's atoms, and its marks are the means around their 10% and 90% points. Its count includes its share of the bonds, so a formally empty shell has one too.", "Energies are from the Fermi level, and states are counted down to −12 eV, or −17 for Ba 5p, In 5s, In 5p, Ge 4s and Ge 4p. A shell may have gaps between its marks, so its centre is a mean and needn't be a level. Weight in a distant band can pull a mark far out, and the centre too.", "Densities of states are of both spins, and are converged to about 5%, except beside narrow peaks and in dips. Those at the Fermi level are averaged over about 0.1 eV, so beside a steep edge they take in its tail.", "The rest of the states lies in shells that aren't named, such as most elements' outer s, or in no orbital, as between the atoms. Most metals' empty p shells aren't projected on, so their neighbours' counts and shares take in part of that weight.", "The empty d shell of Ba is projected on for the shares, and not for the counts.", "The d shell of Ba is wide enough to take in part of the neighbours' states, so its weight at the Fermi level can be too high.", "These states are calculated without spin–orbit coupling, which would split Ba 5p, In 5p and Pt 5d."], "structure": {"cell": {"a": 4.678, "c": 11.43}, "sites": [["Ba", "2a", 0, 0, 0], ["Pt", "2a", 0, 0, 0.3703], ["In", "4b", 0, 0.5, 0.2478], ["Ge", "2a", 0, 0, 0.5866]], "relaxed_in": "r²SCAN", "starting_structure": "a guess, made by putting other elements into another crystal's structure, and relaxing or resizing it with learned potentials"}, "values": {"filled_shells": {"Ba 5p": {"electrons_per_atom": 5.9, "centre_eV": -13.55, "lower_mark_eV": -13.7, "upper_mark_eV": -12.6}, "Pt 5d": {"electrons_per_atom": 9.1, "centre_eV": -3.23, "lower_mark_eV": -4.5, "upper_mark_eV": -1.9}, "In 5s": {"electrons_per_atom": 1.2, "centre_eV": -5.43, "lower_mark_eV": -8.6, "upper_mark_eV": -1.4}, "In 5p": {"electrons_per_atom": 2.1, "centre_eV": -3.31, "lower_mark_eV": -8.9, "upper_mark_eV": -0.5}, "Ge 4s": {"electrons_per_atom": 1.5, "centre_eV": -8.25, "lower_mark_eV": -9.8, "upper_mark_eV": -3.4}, "Ge 4p": {"electrons_per_atom": 3.1, "centre_eV": -2.6, "lower_mark_eV": -6.5, "upper_mark_eV": -0.6}}, "states_at_the_fermi_level_per_eV_per_atom": 0.42, "mean_states_per_eV_per_atom_in_ranges_from_the_fermi_level": {"−1.5 to 0 eV": 0.46, "−0.3 to 0 eV": 0.41, "0 to 0.3 eV": 0.43, "0 to 1.5 eV": 0.32}, "shares_at_the_fermi_level_percent": {"In 5p": 32, "Ge 4p": 19, "Ba 5d": 19, "Pt 5d": 12, "In 5s": 9, "Ge 4s": 1, "the rest": 7}, "states_at_the_fermi_level_per_eV_per_atom_of_its_element": {"Ba 5d": 0.4, "Pt 5d": 0.24, "In 5s": 0.097, "In 5p": 0.33, "Ge 4s": 0.029, "Ge 4p": 0.4}}, "ground_state": {"method": "r²SCAN", "program": "our DFT code", "energy_above_hull_meV_per_atom": 0, "magnetic_order": "none"}, "notes_on_the_results": {"notes": ["Within 1.5 eV of the Fermi level the density of states, per eV and atom and averaged over about 0.1 eV, is highest (0.64) at −1.15 eV. Within 1.5 eV of the Fermi level it is lowest (0.19) at +1.30 eV."]}, "run_times": {"this_property": ["Our DFT code, r²SCAN single point with density of states, 2 runs (5 atoms, 8×8×8 k-mesh, 15×15×15 k-mesh for the density of states): 62 to 63 s each on 4 vCPUs (AMD EPYC).", "Of these, the runs added for the analysis of the shells (methods run: r²SCAN) used 4.1 vCPU-minutes.", "Of these, the runs added for the analysis of the Fermi level (methods run: r²SCAN) used 4.2 vCPU-minutes.", "A calculation may also rest on runs that weren't added for it."]}}